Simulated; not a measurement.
{"material": "Cmcm YGe(010) on R3m CsGeI₃(11-20)", "family": "metals on semiconductors and insulators", "design": {"substrate": "CsGeI3", "film": "YGe", "fit": 1}, "method": "One abrupt interface between two stoichiometric slabs in vacuum, at 0 K, with the film strained to the substrate. Indices are on the axes of each space group's standard setting. Each crystal was relaxed beforehand in r²SCAN+rVV10 in VASP. The learned potential PET-MAD ranked its faces and endings, and with D3 chose the arrangement, and but for magnetic metals and some other magnets set the film's thinning and inner displacements and each slab's far face, which DFT holds as they are. r²SCAN+rVV10 in our DFT code (PAW, 480 eV, dipole correction) relaxed up to 6 Å on each side of the interface, and the same atoms of each slab alone, for up to three pairs of endings. The values are those of the pair with the highest work of separation less the cost of its two cuts, which is the potential's less what the bare slabs gain in DFT. Band edges are those of the unstrained bulk crystals in HSE06, plus any spin–orbit shift from r²SCAN in VASP, lined up by the atoms' potentials in each slab's middle, and followed to the interface along any field there.", "check_against_measurements": {"summary": "The barriers were compared with published measurements on 249 pairs, whatever face was measured and with a pair's two barriers related by its measured gap, and were 0.45 eV off for electrons and 0.53 for holes (root mean square), with the largest misses on wide gaps. Their differences between two substrates under one metal beat predicting none, though for electrons only narrowly without the gaps of over 5 eV, but those between two metals on one substrate didn't: they were 0.44 eV off against 0.38, though 70% of those measured at 0.2 eV or more had the right sign. The works were compared with those of 62 pairs, mostly from liquid drops on ceramics or glass and then raised by 28% (the median by which the solid metals' calculated surface energies exceed their liquids' measured surface tensions), and were 0.76 J/m² too high on average, most of all on nitrides, SiC and diamond, and their differences were worse than predicting none (1.04 against 0.54 J/m²). The dipole is unchecked. Where two metals' barriers were calculated to differ by 0.65 eV or more, the measured difference was typically a third of that, so a ranking of metals is the calculation's, and may not hold in real contacts. The 25 electron barriers that were calculated at 0.6 eV or less, with 1.5 eV or more for holes, were 0.5 eV too low on average. About a fifth of the library was added after this comparison: most of its magnets, ordered alloys and semimetals, every crystal of over 24 atoms, and those with Pr, Nd or a noble gas. Eleven electron barriers with those metals, seven of them Cr's, were then 0.77 eV off, or 0.43 without Cr on BN, which was 2.2 eV too low. Three more were stopped unfinished.", "properties": {"electron barrier": {"bar": "missed, with an error in a change of substrate of 0.63 eV, against a bar of 0.40 and 1.31 for predicting no change", "least_change_taken_as_resolved": "0.65 eV"}, "hole barrier": {"bar": "missed, with an error in a change of substrate of 0.80 eV, against a bar of 0.40 and 1.71 for predicting no change", "least_change_taken_as_resolved": "0.8 eV"}}, "failed": {"a barrier's change between two metals on one substrate": "an error of 0.44 eV, against a bar of 0.40 and 0.38 for predicting no change", "work of separation": "an error in a change of 1.04 J/m², against a bar of 0.45 and 0.54 for predicting no change"}}, "known_limit": "Against measurements of liquid metals on crystals with a gap, this method's works of separation did worse than predicting no change. They are those of ideal, clean faces, and can be many times the measured ones, above all on diamond, SiC and nitrides.", "warnings": ["Nothing tests how far the two crystals would react in time, or whether this interface could be grown. Other faces, endings or oxygen contents can give very different values."], "caution": "Some of these results are doubtful; see the notes after them.", "substrate": {"formula": "CsGeI3", "space_group": "R3m", "lattice_lengths_A": [8.339, 8.339, 10.515], "face": "(11-20)", "cells_in_the_ending": 1, "outer_planes_before_relaxing": "I, CsGeI at 2.1 Å (the cut goes through a plane of I₂, and leaves it partly filled, with I)", "on_the_relaxed_bare_face": "each element's outermost atom lies at a depth of 0.0 Å for I, 1.6 Å for Ge and 2.1 Å for Cs", "hse06_gap_eV": 1.07, "r2scan_rvv10_gap_without_spin_orbit_coupling_eV": 0.84, "spin_orbit_coupling_included": true, "bare_ionisation_energy_eV": 5.19, "bare_electron_affinity_eV": 4.12}, "film": {"formula": "YGe", "space_group": "Cmcm", "lattice_lengths_A": [4.276, 10.685, 3.942], "face": "(010)", "cells_in_the_ending": 1, "outer_planes_before_relaxing": "Y, Ge at 0.6 Å, Ge at 2.4 Å, Y at 3.0 Å", "on_the_relaxed_bare_face": "each element's outermost atom lies at a depth of 0.0 Å for Y and 0.4 Å for Ge", "note": "The lattice lengths are the unstrained crystal's, and the bare levels the strained film's.", "bare_work_function_eV": 2.62}, "fit": "6 cells of YGe(010) on 2 of CsGeI₃(11-20), with [100] along [1-102], in 101.3 Å² and 132 atoms; the film is strained by +1.6% and −1.5% in the plane and +0.2% along its normal", "values": {"electron_barrier_eV": 0.72, "hole_barrier_eV": 0.35, "work_of_separation_J_per_m2": 0.99, "shortest_distance_across_A": 2.41, "interface_dipole_eV": -2.23}, "standard_errors": {}, "definitions": {"electron_barrier_eV": "The substrate's conduction edge less the Fermi level.", "hole_barrier_eV": "The Fermi level less the substrate's valence edge.", "work_of_separation_J_per_m2": "The energy to part the interface into two relaxed slabs, with the film still strained.", "shortest_distance_across_A": "The shortest distance between an atom of the substrate and one of the film.", "interface_dipole_eV": "How far joining raises the film's levels against the substrate's, from where a common vacuum level puts them."}, "search": ["the learned potential PET-MAD, with D3's dispersion, relaxed 32 placings of 2 pairs of endings, and has a work of separation of 0.88 J/m² for this one", "CsGeI₃ ends, before relaxing and in one cell of its face, in I, CsGeI at 2.1 Å (the cut goes through a plane of I₂, and leaves it partly filled, with I)", "YGe ends, before relaxing and in one cell of its face, in Y, Ge at 0.6 Å, Ge at 2.4 Å, Y at 3.0 Å"], "other_endings": [], "bonding": "shortest distance across 2.41 Å (Ge–Ge, the film's atom first); contacts within 1.17 times their covalent radii and 0.7 Å of both atoms' shortest: Ge–Ge 1.0 per nm² at 2.41 Å, Y–Ge 3.0 per nm² at 2.97–3.23 Å, Y–I 6.9 per nm² at 3.03–3.27 Å", "structure": {"cell_A": [[0.233, 8.501, 0.0], [-11.911, 0.0, 0.0], [0.0, 0.0, 53.76]], "symbols": "I Cs Ge I I I Cs Ge I I I Cs Ge I I I Cs Ge I I I Cs Ge I I I Cs Ge I I I Cs Ge I I I Cs Ge I I I Cs Ge I I I Cs Ge I I I Cs Ge I I I Cs Ge I I Y Ge Ge Y Y Ge Ge Y Y Ge Ge Y Y Ge Ge Y Y Ge Ge Y Y Ge Ge Y Y Ge Ge Y Y Ge Ge Y Y Ge Ge Y Y Ge Ge Y Y Ge Ge Y Y Ge Ge Y Y Ge Ge Y Y Ge Ge Y Y Ge Ge Y Y Ge Ge Y Y Ge Ge Y Y Ge Ge Y", "substrate_atoms": 60, "positions_from_the_learned_potential_A": [[-2.78, 2.8, 6.62], [-11.75, 4.22, 8.77], [-2.77, 0.59, 8.21], [-0.06, 0.03, 8.29], [-2.92, 1.97, 10.59], [-2.81, 6.31, 10.52], [0.23, 8.5, 12.63], [-2.68, 4.5, 12.63], [0.06, 4.21, 12.63], [-2.83, 6.32, 14.69], [-2.95, 2.07, 14.73], [0.11, 4.25, 16.8], [-2.8, 0.25, 16.8], [0.18, 8.47, 16.8], [-2.95, 2.07, 18.86], [-2.83, 6.32, 18.9], [0.23, 8.5, 20.97], [-2.68, 4.5, 20.97], [0.06, 4.21, 20.97], [-2.83, 6.32, 23.03], [-2.95, 2.07, 23.07], [0.11, 4.25, 25.14], [-2.8, 0.25, 25.14], [0.18, 8.47, 25.14], [-2.84, 2.26, 27.13], [-2.72, 6.47, 28.41], [-11.46, 8.42, 28.68], [-2.48, 4.89, 30.7], [-11.52, 4.78, 30.5], [-2.05, 1.35, 31.09], [-8.74, 2.8, 6.62], [-5.79, 4.22, 8.77], [-8.73, 0.59, 8.21], [-6.01, 0.03, 8.29], [-8.87, 1.97, 10.59], [-8.77, 6.31, 10.52], [-5.72, 8.5, 12.63], [-8.63, 4.5, 12.63], [-5.89, 4.21, 12.63], [-8.78, 6.32, 14.69], [-8.9, 2.07, 14.73], [-5.84, 4.25, 16.8], [-8.75, 0.25, 16.8], [-5.78, 8.47, 16.8], [-8.9, 2.07, 18.86], [-8.78, 6.32, 18.9], [-5.72, 8.5, 20.97], [-8.63, 4.5, 20.97], [-5.89, 4.21, 20.97], [-8.78, 6.32, 23.03], [-8.9, 2.07, 23.07], [-5.84, 4.25, 25.14], [-8.75, 0.25, 25.14], [-5.78, 8.47, 25.14], [-8.84, 2.26, 27.12], [-8.36, 6.37, 28.38], [-5.84, 0.58, 28.97], [-8.63, 4.84, 30.71], [-5.57, 5.58, 30.98], [-9.37, 1.27, 31.09], [-1.75, 1.46, 47.14], [-3.68, 3.59, 46.7], [-1.69, 3.59, 44.85], [-3.73, 1.46, 44.26], [-1.69, 3.58, 41.89], [-3.61, 5.71, 41.31], [-1.74, 1.46, 39.5], [-3.67, 3.58, 38.92], [-1.63, 5.7, 36.54], [-3.67, 3.58, 35.96], [-1.67, 3.6, 34.2], [-3.69, 1.46, 33.6], [-1.64, 5.71, 47.14], [-3.56, 7.84, 46.7], [-1.57, 7.84, 44.85], [-3.62, 5.71, 44.26], [-1.57, 7.83, 41.89], [-3.73, 1.46, 41.31], [-1.63, 5.71, 39.5], [-3.55, 7.83, 38.92], [-1.72, 1.47, 36.53], [-3.55, 7.84, 35.97], [-1.54, 7.81, 34.24], [-3.63, 5.72, 33.48], [-5.72, 1.46, 47.14], [-7.65, 3.59, 46.7], [-5.66, 3.59, 44.85], [-7.7, 1.46, 44.26], [-5.66, 3.58, 41.89], [-7.58, 5.71, 41.31], [-5.71, 1.46, 39.5], [-7.64, 3.58, 38.92], [-5.59, 5.72, 36.52], [-7.64, 3.59, 35.96], [-5.66, 3.56, 34.2], [-7.73, 1.46, 33.6], [-5.61, 5.71, 47.14], [-7.53, 7.84, 46.7], [-5.54, 7.84, 44.85], [-7.59, 5.71, 44.26], [-5.54, 7.83, 41.89], [-7.7, 1.46, 41.31], [-5.6, 5.71, 39.5], [-7.52, 7.83, 38.92], [-5.71, 1.46, 36.56], [-7.53, 7.84, 35.96], [-5.53, 7.87, 34.18], [-7.55, 5.72, 33.46], [-9.69, 1.46, 47.14], [-11.62, 3.59, 46.7], [-9.63, 3.59, 44.85], [-11.67, 1.46, 44.26], [-9.63, 3.58, 41.89], [-11.55, 5.71, 41.31], [-9.68, 1.46, 39.5], [-11.61, 3.58, 38.92], [-9.56, 5.7, 36.54], [-11.61, 3.6, 35.95], [-9.63, 3.6, 34.21], [-11.67, 1.45, 33.4], [-9.58, 5.71, 47.14], [-11.5, 7.84, 46.7], [-9.51, 7.84, 44.85], [-11.56, 5.71, 44.26], [-9.51, 7.83, 41.89], [-11.67, 1.46, 41.31], [-9.57, 5.71, 39.5], [-11.49, 7.83, 38.92], [-9.7, 1.46, 36.53], [-11.49, 7.82, 35.97], [-9.56, 7.8, 34.23], [-11.57, 5.69, 33.46]], "relaxed_positions_A": [[-2.78, 2.8, 6.62], [-11.75, 4.22, 8.77], [-2.77, 0.59, 8.21], [-0.06, 0.03, 8.29], [-2.92, 1.97, 10.59], [-2.81, 6.31, 10.52], [0.23, 8.5, 12.63], [-2.68, 4.5, 12.63], [0.06, 4.21, 12.63], [-2.83, 6.32, 14.69], [-2.95, 2.07, 14.73], [0.11, 4.25, 16.8], [-2.8, 0.25, 16.8], [0.18, 8.47, 16.8], [-2.95, 2.07, 18.86], [-2.83, 6.32, 18.9], [0.23, 8.5, 20.97], [-2.68, 4.5, 20.97], [0.06, 4.21, 20.97], [-2.83, 6.32, 23.03], [-2.95, 2.07, 23.07], [0.11, 4.25, 25.14], [-2.8, 0.25, 25.14], [0.18, 8.47, 25.14], [-2.79, 2.29, 27.09], [-2.72, 6.52, 28.18], [-11.17, 8.66, 28.71], [-2.39, 5.03, 30.51], [-11.61, 5.26, 30.28], [-1.99, 1.49, 31.05], [-8.74, 2.8, 6.62], [-5.79, 4.22, 8.77], [-8.73, 0.59, 8.21], [-6.01, 0.03, 8.29], [-8.87, 1.97, 10.59], [-8.77, 6.31, 10.52], [-5.72, 8.5, 12.63], [-8.63, 4.5, 12.63], [-5.89, 4.21, 12.63], [-8.78, 6.32, 14.69], [-8.9, 2.07, 14.73], [-5.84, 4.25, 16.8], [-8.75, 0.25, 16.8], [-5.78, 8.47, 16.8], [-8.9, 2.07, 18.86], [-8.78, 6.32, 18.9], [-5.72, 8.5, 20.97], [-8.63, 4.5, 20.97], [-5.89, 4.21, 20.97], [-8.78, 6.32, 23.03], [-8.9, 2.07, 23.07], [-5.84, 4.25, 25.14], [-8.75, 0.25, 25.14], [-5.78, 8.47, 25.14], [-8.76, 2.29, 27.11], [-8.51, 6.43, 27.29], [-5.76, 0.39, 28.77], [-9.44, 3.58, 32.1], [-5.62, 5.3, 30.9], [-8.43, -0.39, 31.12], [-1.82, 1.48, 47.15], [-3.75, 3.61, 46.71], [-1.76, 3.6, 44.86], [-3.8, 1.48, 44.27], [-1.76, 3.6, 41.9], [-3.68, 5.73, 41.32], [-1.82, 1.48, 39.51], [-3.74, 3.6, 38.93], [-1.72, 5.73, 36.54], [-3.77, 3.6, 35.96], [-1.76, 3.65, 34.21], [-3.73, 1.49, 33.55], [-1.71, 5.73, 47.15], [-3.63, 7.86, 46.71], [-1.64, 7.86, 44.86], [-3.69, 5.73, 44.27], [-1.64, 7.85, 41.9], [-3.8, 1.48, 41.32], [-1.7, 5.73, 39.51], [-3.63, 7.85, 38.93], [-1.82, 1.47, 36.54], [-3.62, 7.85, 35.95], [-1.6, 7.81, 34.2], [-3.72, 5.71, 33.38], [-5.79, 1.48, 47.15], [-7.72, 3.61, 46.71], [-5.73, 3.6, 44.86], [-7.77, 1.48, 44.27], [-5.73, 3.6, 41.9], [-7.65, 5.73, 41.32], [-5.79, 1.48, 39.51], [-7.71, 3.6, 38.93], [-5.66, 5.75, 36.49], [-7.66, 3.6, 36.06], [-5.74, 3.57, 34.2], [-7.88, 1.46, 33.47], [-5.68, 5.73, 47.15], [-7.6, 7.86, 46.71], [-5.62, 7.86, 44.86], [-7.66, 5.73, 44.27], [-5.61, 7.85, 41.9], [-7.77, 1.48, 41.32], [-5.67, 5.73, 39.51], [-7.6, 7.85, 38.93], [-5.78, 1.45, 36.54], [-7.6, 7.86, 35.9], [-5.55, 7.88, 34.16], [-7.69, 5.69, 33.27], [-9.76, 1.48, 47.15], [-11.69, 3.61, 46.71], [-9.7, 3.6, 44.86], [-11.74, 1.48, 44.27], [-9.7, 3.6, 41.9], [-11.62, 5.73, 41.32], [-9.76, 1.48, 39.51], [-11.68, 3.6, 38.93], [-9.63, 5.76, 36.55], [-11.72, 3.6, 36.0], [-9.67, 3.61, 34.5], [-11.73, 1.57, 33.42], [-9.65, 5.73, 47.15], [-11.57, 7.86, 46.71], [-9.59, 7.86, 44.86], [-11.63, 5.73, 44.27], [-9.58, 7.85, 41.9], [-11.74, 1.48, 41.32], [-9.64, 5.73, 39.51], [-11.57, 7.85, 38.93], [-9.77, 1.44, 36.56], [-11.59, 7.84, 35.98], [-9.76, 7.82, 34.22], [-11.62, 5.64, 33.34]], "largest_force_eV_per_A": 0.037}, "notes_on_the_results": {"warnings": ["CsGeI₃'s bare levels, and so the dipole, are those of its partly filled plane, and may be far from a real surface's. So may the line-up, where the crystals hardly bond.", "The joined cell has rearranged, moving an atom of I in CsGeI₃ by 3.8 Å, and another search could end elsewhere.", "The crystals have begun to react or mix, and the values include that. These atoms have lost at least half of their shortest bonds to their own crystal, and are bonded to the other: 2 I of CsGeI₃ (from Ge to Y) and 1 Ge of CsGeI₃ (from I to Ge)."]}, "run_times": ["structure search with the learned potential PET-MAD and D3 (132 atoms): 402 s on 16 vCPUs (AMD EPYC).", "r²SCAN+rVV10 potentials and edges of a bulk crystal in our DFT code (5 atoms): 18 s on 16 vCPUs (AMD EPYC).", "HSE06 band edges of a bulk crystal in our DFT code (5 atoms): 12 s on 16 vCPUs (AMD EPYC).", "r²SCAN+rVV10 relaxation of a slab in our DFT code (132 atoms): 3,757 s on 16 vCPUs (AMD EPYC).", "r²SCAN+rVV10 relaxation of a slab in our DFT code, 2 runs (72 to 132 atoms): 253 to 3,212 s each on 16 vCPUs (AMD EPYC, Intel Xeon).", "r²SCAN+rVV10 single point of a slab in our DFT code (132 atoms): 314 s on 60 vCPUs (Intel Xeon).", "r²SCAN+rVV10 relaxation of a slab in our DFT code (60 atoms): 58 s on 16 vCPUs (AMD EPYC).", "r²SCAN+rVV10 single point of a slab in our DFT code (60 atoms): 146 s on 16 vCPUs (AMD EPYC).", "r²SCAN+rVV10 single point of a slab in our DFT code (72 atoms): 333 s on 16 vCPUs (AMD EPYC)."]}